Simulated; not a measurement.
{"series": "Wet etching by HF₂⁻, with 3 further water molecules: Rings of O and Si(OH)₂", "what_changes": "the ring's size", "about": "These values are gathered from the members' own records, and the series may have further members that aren't given here. A pair of members is compared in the methods that have both. The methods disagree on it if two put it in opposite orders, each by more than any stated margin, and it's otherwise too close to tell if one is within that margin. Signs are counted likewise. A percentage is null where the mean size is within the margin. Agreement between methods doesn't show that they're right.", "quantities": [{"quantity": "the free-energy barrier at 25 °C, in kJ/mol, as the largest rise from the separate reactants, their complex or an intermediate", "methods_and_checks": ["Each cluster is a free molecule, whose name gives the bond that breaks after a dash, or as atoms 1 and 2 of its SMILES, and one step's rate isn't a film's etch rate. The functionals' values are def2-TZVPD single points by PySCF 2.15.1, in SMD water unless another continuum is named, on B3LYP-D4's structures, which a learned potential proposed, and with B3LYP-D4's vibrations. Any CCSD(T) is Psi4 1.11's DLPNO, with MP2's correction to the basis limit and ωB97M-V's solvation. The separate reactants are the cluster alone, and the etchant with its waters, each at 1 mol/L but for water, which is pure. Every method's barrier is along the path whose top is the lowest found by ωB97M-V, though it may start from a minimum beside that path, and every method's highest free energy is on that same path, which needn't be the lowest by the other methods. These calculations missed their check against measurements. ωB97M-V's barriers are 13 kJ/mol (17%) off on average for molecules in water, and order 49 of 53 clearly different pairs rightly, but its differences are about as far off as the measured ones are large. Against films' etch rates it's 27 kJ/mol (30%) off for Si, Ge and their compounds, and 44 (54%) too low for metals' oxides. It orders only 24 of 35 clear pairs of films rightly, and wrongly makes nitride faster than silica in dilute HF, and Ge slower than Si in H₂O₂."], "members": [{"member": "Si(OH)₂–O in the ring Si(OH)₂O(Si(OH)₂O)", "note": "Associative.", "ωB97M-V": 21.4, "PBE0-D3(BJ)": 26.6, "r²SCAN-D4": 18.5, "LC-ωPBE-D3(BJ)": 29.3, "ωB97M-V in C-PCM": 16.9}, {"member": "Si(OH)₂–O in the ring Si(OH)₂O(Si(OH)₂O)₂", "note": "Associative. Its record lists a doubt.", "ωB97M-V": 48.5, "PBE0-D3(BJ)": 53.9, "r²SCAN-D4": 48.0, "LC-ωPBE-D3(BJ)": 49.2, "ωB97M-V in C-PCM": 48.4}, {"member": "Si(OH)₂–O in the ring Si(OH)₂O(Si(OH)₂O)₃", "note": "Associative.", "ωB97M-V": 46.1, "PBE0-D3(BJ)": 54.7, "r²SCAN-D4": 47.7, "LC-ωPBE-D3(BJ)": 52.2, "ωB97M-V in C-PCM": 47.0}], "agreement": {"margin": 4.0, "all methods": {"on_each_member's_sign": {"agree": 3, "disagree": 0}, "on_each_pair's_order": {"agree": 2, "disagree": 0, "too_close_to_tell": 1}}, "PBE0-D3(BJ) against ωB97M-V": {"on_each_member's_sign": {"agree": 3, "disagree": 0}, "on_each_pair's_order": {"agree": 2, "disagree": 0, "too_close_to_tell": 1}, "mean_difference": 6.4, "mean_absolute_difference_as_percent_of_the_mean_size": 16.6, "mean_absolute_difference_in_changes_between_members_as_percent_of_their_mean_size": 12.5}, "r²SCAN-D4 against ωB97M-V": {"on_each_member's_sign": {"agree": 3, "disagree": 0}, "on_each_pair's_order": {"agree": 2, "disagree": 0, "too_close_to_tell": 1}, "mean_difference": -0.6, "mean_absolute_difference_as_percent_of_the_mean_size": 4.3, "mean_absolute_difference_in_changes_between_members_as_percent_of_their_mean_size": 16.6}, "LC-ωPBE-D3(BJ) against ωB97M-V": {"on_each_member's_sign": {"agree": 3, "disagree": 0}, "on_each_pair's_order": {"agree": 2, "disagree": 0, "too_close_to_tell": 1}, "mean_difference": 4.9, "mean_absolute_difference_as_percent_of_the_mean_size": 12.7, "mean_absolute_difference_in_changes_between_members_as_percent_of_their_mean_size": 26.6}, "ωB97M-V in C-PCM against ωB97M-V": {"on_each_member's_sign": {"agree": 3, "disagree": 0}, "on_each_pair's_order": {"agree": 2, "disagree": 0, "too_close_to_tell": 1}, "mean_difference": -1.23, "mean_absolute_difference_as_percent_of_the_mean_size": 4.7, "mean_absolute_difference_in_changes_between_members_as_percent_of_their_mean_size": 19.9}}}, {"quantity": "the path's highest free energy above the separate reactants at 25 °C, in kJ/mol", "methods_and_checks": ["Each cluster is a free molecule, whose name gives the bond that breaks after a dash, or as atoms 1 and 2 of its SMILES, and one step's rate isn't a film's etch rate. The functionals' values are def2-TZVPD single points by PySCF 2.15.1, in SMD water unless another continuum is named, on B3LYP-D4's structures, which a learned potential proposed, and with B3LYP-D4's vibrations. Any CCSD(T) is Psi4 1.11's DLPNO, with MP2's correction to the basis limit and ωB97M-V's solvation. The separate reactants are the cluster alone, and the etchant with its waters, each at 1 mol/L but for water, which is pure. Every method's barrier is along the path whose top is the lowest found by ωB97M-V, though it may start from a minimum beside that path, and every method's highest free energy is on that same path, which needn't be the lowest by the other methods. These calculations missed their check against measurements. ωB97M-V's barriers are 13 kJ/mol (17%) off on average for molecules in water, and order 49 of 53 clearly different pairs rightly, but its differences are about as far off as the measured ones are large. Against films' etch rates it's 27 kJ/mol (30%) off for Si, Ge and their compounds, and 44 (54%) too low for metals' oxides. It orders only 24 of 35 clear pairs of films rightly, and wrongly makes nitride faster than silica in dilute HF, and Ge slower than Si in H₂O₂."], "members": [{"member": "Si(OH)₂–O in the ring Si(OH)₂O(Si(OH)₂O)", "ωB97M-V": 21.4, "PBE0-D3(BJ)": 21.6, "r²SCAN-D4": 12.6, "LC-ωPBE-D3(BJ)": 29.3, "ωB97M-V in C-PCM": 15.2}, {"member": "Si(OH)₂–O in the ring Si(OH)₂O(Si(OH)₂O)₂", "ωB97M-V": 39.0, "PBE0-D3(BJ)": 35.9, "r²SCAN-D4": 25.6, "LC-ωPBE-D3(BJ)": 45.4, "ωB97M-V in C-PCM": 32.8}, {"member": "Si(OH)₂–O in the ring Si(OH)₂O(Si(OH)₂O)₃", "ωB97M-V": 31.9, "PBE0-D3(BJ)": 32.4, "r²SCAN-D4": 19.9, "LC-ωPBE-D3(BJ)": 42.6, "ωB97M-V in C-PCM": 27.6}], "agreement": {"margin": 4.0, "all methods": {"on_each_member's_sign": {"agree": 3, "disagree": 0}, "on_each_pair's_order": {"agree": 2, "disagree": 0, "too_close_to_tell": 1}}, "PBE0-D3(BJ) against ωB97M-V": {"on_each_member's_sign": {"agree": 3, "disagree": 0}, "on_each_pair's_order": {"agree": 2, "disagree": 0, "too_close_to_tell": 1}, "mean_difference": -0.8, "mean_absolute_difference_as_percent_of_the_mean_size": 4.1, "mean_absolute_difference_in_changes_between_members_as_percent_of_their_mean_size": 20.5}, "r²SCAN-D4 against ωB97M-V": {"on_each_member's_sign": {"agree": 3, "disagree": 0}, "on_each_pair's_order": {"agree": 3, "disagree": 0}, "mean_difference": -11.4, "mean_absolute_difference_as_percent_of_the_mean_size": 37.1, "mean_absolute_difference_in_changes_between_members_as_percent_of_their_mean_size": 26.1}, "LC-ωPBE-D3(BJ) against ωB97M-V": {"on_each_member's_sign": {"agree": 3, "disagree": 0}, "on_each_pair's_order": {"agree": 2, "disagree": 0, "too_close_to_tell": 1}, "mean_difference": 8.33, "mean_absolute_difference_as_percent_of_the_mean_size": 27.1, "mean_absolute_difference_in_changes_between_members_as_percent_of_their_mean_size": 24.4}, "ωB97M-V in C-PCM against ωB97M-V": {"on_each_member's_sign": {"agree": 3, "disagree": 0}, "on_each_pair's_order": {"agree": 3, "disagree": 0}, "mean_difference": -5.57, "mean_absolute_difference_as_percent_of_the_mean_size": 18.1, "mean_absolute_difference_in_changes_between_members_as_percent_of_their_mean_size": 10.8}}}]}